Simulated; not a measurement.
{"series": "Diffusion of Ar along interfaces of Mo (bcc)", "what_changes": "the liner or cap", "about": "These values are gathered from the members' own records, and the series may have further members that aren't given here. A pair of members is compared in the methods that have both. The methods disagree on it if two put it in opposite orders, each by more than any stated margin, and it's otherwise too close to tell if one is within that margin. Signs are counted likewise. A percentage is null where the mean size is within the margin. Agreement between methods doesn't show that they're right.", "quantities": [{"quantity": "activation energy in the easiest direction, in eV"}, {"quantity": "segregation energy of the lowest state, in eV (negative where it's bound)", "methods_and_checks": ["r²SCAN forms and saddles in the DFT code, from a learned potential's search, with the other methods as single points on those structures, scaled to their own lattices. They're at 0 K, with one defect in a small periodic cell. Each activation energy counts from the lowest state in its own cell, so an interface that binds the mover can have a higher one than the crystal and still carry more. H, B, C, N and O were made to travel only as interstitials. Guests weren't tried inside the liner or cap. This sort missed its lab check, of activation energies along wires' interfaces. Differences between liners or caps were off by 0.39 eV, or 128% of their measured size. Real liners and caps are often amorphous, and ours are crystals."], "members": [{"member": "coincidence interface of Mo(001) with TiN(001)", "r²SCAN": -4.03, "PBEsol": -3.28, "RPBE": -3.69}, {"member": "coincidence interface of Mo(110) with Ti-terminated TiN(111)", "r²SCAN": -1.32, "PBEsol": -1.12, "RPBE": -1.16}, {"member": "coincidence interface of Mo(110) with β-Si3N4(0001)", "note": "For Ar in place of Mo, with one Mo vacancy, at the interface: its highest hop along [-111] moves 2 atoms at once, by 7.7 Å in all, in a cell only 7.7 Å wide, so its barrier may depend on that width. For Ar as an interstitial, or on a site beside an interstitial Mo atom, at the interface: the host can rebuild around it into a structure that is 0.73 eV lower in r²SCAN, at the relaxations' settings. That was set aside, so its forms here are only metastable, and a route through rebuilt ones might have a lower top. For Ar as an interstitial, or on a site beside an interstitial Mo atom, at the interface: it probably lies lower just beyond the searched zone, so it may not stay at the interface.", "r²SCAN": -4.77, "PBEsol": -4.07, "RPBE": -4.35}], "agreement": {"margin": 0.05, "all methods": {"on_each_member's_sign": {"agree": 3, "disagree": 0}, "on_each_pair's_order": {"agree": 3, "disagree": 0}}, "PBEsol against r²SCAN": {"on_each_member's_sign": {"agree": 3, "disagree": 0}, "on_each_pair's_order": {"agree": 3, "disagree": 0}, "mean_difference": 0.55, "mean_absolute_difference_as_percent_of_the_mean_size": 16.3, "mean_absolute_difference_in_changes_between_members_as_percent_of_their_mean_size": 15.9}, "RPBE against r²SCAN": {"on_each_member's_sign": {"agree": 3, "disagree": 0}, "on_each_pair's_order": {"agree": 3, "disagree": 0}, "mean_difference": 0.307, "mean_absolute_difference_as_percent_of_the_mean_size": 9.1, "mean_absolute_difference_in_changes_between_members_as_percent_of_their_mean_size": 7.5}}}, {"quantity": "activation energy in the easiest direction less the perfect crystal's, in eV"}, {"quantity": "activation energy of that mover's dilute flux in the easiest direction less the perfect crystal's, in eV (with the segregation energy counted)"}]}